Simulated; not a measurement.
{"material": "P6₃/mmc Nd(0001) on R-3m RbTmO₂(0001)", "family": "metals on semiconductors and insulators", "design": {"substrate": "RbTmO2", "film": "Nd", "fit": 1}, "method": "One abrupt interface between two stoichiometric slabs in vacuum, at 0 K, with the film strained to the substrate. Indices are on the axes of each space group's standard setting. Each crystal was relaxed beforehand in r²SCAN+rVV10 in VASP. The learned potential PET-MAD ranked its faces and endings, and with D3 chose the arrangement, and but for magnetic metals and some other magnets set the film's thinning and inner displacements and each slab's far face, which DFT holds as they are. r²SCAN+rVV10 in our DFT code (PAW, 480 eV, dipole correction) relaxed up to 6 Å on each side of the interface, and the same atoms of each slab alone, for up to three pairs of endings. The values are those of the pair with the highest work of separation less the cost of its two cuts, which is the potential's less what the bare slabs gain in DFT. Band edges are those of the unstrained bulk crystals in HSE06, plus any spin–orbit shift from r²SCAN in VASP, lined up by the atoms' potentials in each slab's middle, and followed to the interface along any field there.", "check_against_measurements": {"summary": "The barriers were compared with published measurements on 249 pairs, whatever face was measured and with a pair's two barriers related by its measured gap, and were 0.45 eV off for electrons and 0.53 for holes (root mean square), with the largest misses on wide gaps. Their differences between two substrates under one metal beat predicting none, though for electrons only narrowly without the gaps of over 5 eV, but those between two metals on one substrate didn't: they were 0.44 eV off against 0.38, though 70% of those measured at 0.2 eV or more had the right sign. The works were compared with those of 62 pairs, mostly from liquid drops on ceramics or glass and then raised by 28% (the median by which the solid metals' calculated surface energies exceed their liquids' measured surface tensions), and were 0.76 J/m² too high on average, most of all on nitrides, SiC and diamond, and their differences were worse than predicting none (1.04 against 0.54 J/m²). The dipole is unchecked. Where two metals' barriers were calculated to differ by 0.65 eV or more, the measured difference was typically a third of that, so a ranking of metals is the calculation's, and may not hold in real contacts. The 25 electron barriers that were calculated at 0.6 eV or less, with 1.5 eV or more for holes, were 0.5 eV too low on average. About a fifth of the library was added after this comparison: most of its magnets, ordered alloys and semimetals, every crystal of over 24 atoms, and those with Pr, Nd or a noble gas. Eleven electron barriers with those metals, seven of them Cr's, were then 0.77 eV off, or 0.43 without Cr on BN, which was 2.2 eV too low. Three more were stopped unfinished.", "properties": {"electron barrier": {"bar": "missed, with an error in a change of substrate of 0.63 eV, against a bar of 0.40 and 1.31 for predicting no change", "least_change_taken_as_resolved": "0.65 eV"}, "hole barrier": {"bar": "missed, with an error in a change of substrate of 0.80 eV, against a bar of 0.40 and 1.71 for predicting no change", "least_change_taken_as_resolved": "0.8 eV"}}, "failed": {"a barrier's change between two metals on one substrate": "an error of 0.44 eV, against a bar of 0.40 and 0.38 for predicting no change", "work of separation": "an error in a change of 1.04 J/m², against a bar of 0.45 and 0.54 for predicting no change"}}, "known_limit": "Against measurements of liquid metals on crystals with a gap, this method's works of separation did worse than predicting no change. They are those of ideal, clean faces, and can be many times the measured ones, above all on diamond, SiC and nitrides. Where our DFT code holds a lanthanide's 4f shell in the core, it uses pslibrary's PAW files with an added f projector. That projector was set by agreement with VASP, so a repeat in VASP isn't wholly independent.", "warnings": ["The 4f electrons of Nd and Tm are held in the core, as for a trivalent atom, by pslibrary's PAW files with an added f projector that was set by agreement with VASP.", "Nothing tests how far the two crystals would react in time, or whether this interface could be grown. Other faces, endings or oxygen contents can give very different values."], "caution": "Some of these results are doubtful; see the notes after them.", "substrate": {"formula": "RbTmO2", "space_group": "R-3m", "lattice_lengths_A": [3.403, 3.403, 19.381], "face": "(0001)", "cells_in_the_ending": 2, "outer_planes_before_relaxing": "Rb, O₂ at 2.1 Å", "on_the_relaxed_bare_face": "each element's outermost atom lies at a depth of 0.0 Å for Rb, 1.8 Å for O and 2.9 Å for Tm", "hse06_gap_eV": 5.12, "r2scan_rvv10_gap_without_spin_orbit_coupling_eV": 4.12, "spin_orbit_coupling_included": true, "bare_ionisation_energy_eV": 2.26, "bare_electron_affinity_eV": -2.85}, "film": {"formula": "Nd", "space_group": "P6_3/mmc", "lattice_lengths_A": [3.691, 3.691, 11.843], "face": "(0001)", "cells_in_the_ending": 1, "outer_planes_before_relaxing": "Nd, Nd at 3.0 Å", "note": "The lattice lengths are the unstrained crystal's, and the bare levels the strained film's.", "bare_work_function_eV": 3.29}, "fit": "13 cells of Nd(0001) on 16 of RbTmO₂(0001), with [52-70] along [1-210], in 160.5 Å² and 244 atoms; the film is strained by +2.3% and +2.3% in the plane and −2.8% along its normal", "values": {"electron_barrier_eV": 4.33, "hole_barrier_eV": 0.79, "work_of_separation_J_per_m2": 0.22, "shortest_distance_across_A": 4.29, "interface_dipole_eV": 1.81}, "standard_errors": {}, "definitions": {"electron_barrier_eV": "The substrate's conduction edge less the Fermi level.", "hole_barrier_eV": "The Fermi level less the substrate's valence edge.", "work_of_separation_J_per_m2": "The energy to part the interface into two relaxed slabs, with the film still strained.", "shortest_distance_across_A": "The shortest distance between an atom of the substrate and one of the film.", "interface_dipole_eV": "How far joining raises the film's levels against the substrate's, from where a common vacuum level puts them."}, "search": ["the learned potential PET-MAD, with D3's dispersion, relaxed 32 placings, and has a work of separation of 0.38 J/m² for this one", "RbTmO₂(0001) is made neutral by a partly filled outer plane, and ends, before relaxing and in 2 cells of its face, in Rb, O₂ at 2.1 Å", "Nd ends, before relaxing and in one cell of its face, in Nd, Nd at 3.0 Å", "the potential has no spin, and was given Y in place of Tm and La in place of Nd"], "other_endings": [], "bonding": "shortest distance across 4.29 Å (Nd–Rb, the film's atom first); contacts within 1.17 times their covalent radii and 0.7 Å of both atoms' shortest: Nd–Rb 8.7 per nm² at 4.29–4.88 Å", "structure": {"cell_A": [[-13.613, 0.0, 0.0], [6.807, -11.789, 0.0], [0.0, 0.0, 46.08]], "symbols": "Rb O O Tm Tm O O Rb Rb O O Tm Tm O O Rb Rb O O Tm Tm O O Rb Rb O O Tm Tm O O Rb Rb O O Tm Tm O O Rb Rb O O Tm Tm O O Rb Rb O O Tm Tm O O Rb Rb O O Tm Tm O O Rb Rb O O Tm Tm O O Rb Rb O O Tm Tm O O Rb Rb O O Tm Tm O O Rb Rb O O Tm Tm O O Rb Rb O O Tm Tm O O Rb Rb O O Tm Tm O O Rb Rb O O Tm Tm O O Rb Rb O O Tm Tm O O Rb Rb O O Tm Tm O O Rb Rb O O Tm Tm O O Rb Rb O O Tm Tm O O Rb Rb O O Tm Tm O O Rb Rb O O Tm Tm O O Rb Rb O O Tm Tm O O Rb Rb O O Tm Tm O O Rb Rb O O Tm Tm O O Rb Nd Nd Nd Nd Nd Nd Nd Nd Nd Nd Nd Nd Nd Nd Nd Nd Nd Nd Nd Nd Nd Nd Nd Nd Nd Nd Nd Nd Nd Nd Nd Nd Nd Nd Nd Nd Nd Nd Nd Nd Nd Nd Nd Nd Nd Nd Nd Nd Nd Nd Nd Nd", "substrate_atoms": 192, "positions_from_the_learned_potential_A": [[1.58, -8.92, 7.12], [0.04, -9.8, 9.07], [1.64, -6.91, 8.97], [3.41, -7.85, 10.08], [-0.01, -7.86, 10.23], [1.72, -8.83, 11.37], [-1.74, -8.86, 11.32], [1.7, -6.88, 13.42], [0.0, -9.82, 13.42], [-0.0, -7.86, 15.53], [3.4, -7.86, 15.53], [-1.7, -8.84, 16.65], [1.7, -8.84, 16.65], [1.7, -6.88, 17.78], [0.0, -9.82, 17.78], [3.4, -7.86, 19.88], [0.0, -7.86, 19.88], [1.67, -8.86, 21.89], [-10.18, -5.87, 21.94], [-0.01, -9.83, 23.21], [1.71, -6.87, 23.06], [3.36, -7.88, 24.19], [0.06, -7.82, 24.29], [1.83, -8.76, 26.19], [-0.13, -5.97, 7.12], [-1.66, -6.85, 9.07], [-0.06, -3.96, 8.97], [1.71, -4.91, 10.08], [-1.71, -4.92, 10.23], [0.02, -5.88, 11.37], [-3.44, -5.91, 11.32], [0.0, -3.93, 13.42], [-1.7, -6.88, 13.42], [-1.7, -4.91, 15.53], [1.7, -4.91, 15.53], [-3.4, -5.89, 16.65], [0.0, -5.89, 16.65], [0.0, -3.93, 17.78], [-1.7, -6.88, 17.78], [1.7, -4.91, 19.88], [-1.7, -4.91, 19.88], [-0.02, -5.9, 21.89], [-11.88, -2.93, 21.95], [-1.71, -6.88, 23.2], [0.01, -3.92, 23.07], [1.66, -4.94, 24.2], [-1.64, -4.88, 24.3], [0.11, -5.83, 26.2], [-5.23, -8.92, 7.12], [-6.77, -9.8, 9.07], [-5.17, -6.91, 8.97], [-3.4, -7.85, 10.08], [-6.82, -7.86, 10.23], [-5.08, -8.83, 11.37], [5.07, -8.86, 11.32], [-5.1, -6.88, 13.42], [-6.81, -9.82, 13.42], [-6.81, -7.86, 15.53], [-3.4, -7.86, 15.53], [-8.51, -8.84, 16.65], [-5.1, -8.84, 16.65], [-5.1, -6.88, 17.78], [-6.81, -9.82, 17.78], [-3.4, -7.86, 19.88], [-6.81, -7.86, 19.88], [-5.13, -8.85, 21.9], [-3.37, -5.87, 21.95], [-6.82, -9.83, 23.22], [-5.1, -6.87, 23.07], [-3.45, -7.88, 24.2], [-6.75, -7.82, 24.29], [-4.95, -8.76, 26.21], [-1.83, -3.02, 7.12], [-3.36, -3.9, 9.07], [-1.77, -1.02, 8.97], [0.0, -1.96, 10.08], [-3.42, -1.97, 10.23], [-1.68, -2.93, 11.37], [-5.14, -2.97, 11.32], [-1.7, -0.98, 13.42], [-3.4, -3.93, 13.42], [-3.4, -1.96, 15.53], [-0.0, -1.96, 15.53], [-5.1, -2.95, 16.65], [-1.7, -2.95, 16.65], [-1.7, -0.98, 17.78], [-3.4, -3.93, 17.78], [0.0, -1.96, 19.88], [-3.4, -1.96, 19.88], [-1.73, -2.96, 21.89], [-6.78, -11.77, 21.95], [-3.41, -3.94, 23.21], [-1.69, -0.98, 23.07], [-0.05, -1.99, 24.2], [-3.34, -1.93, 24.29], [-1.59, -2.88, 26.21], [-6.93, -5.97, 7.12], [-8.47, -6.85, 9.07], [-6.87, -3.96, 8.97], [-5.1, -4.91, 10.08], [-8.52, -4.92, 10.23], [-6.78, -5.88, 11.37], [3.37, -5.91, 11.32], [-6.81, -3.93, 13.42], [-8.51, -6.88, 13.42], [-8.51, -4.91, 15.53], [-5.1, -4.91, 15.53], [-10.21, -5.89, 16.65], [-6.81, -5.89, 16.65], [-6.81, -3.93, 17.78], [-8.51, -6.88, 17.78], [-5.1, -4.91, 19.88], [-8.51, -4.91, 19.88], [-6.83, -5.91, 21.89], [-5.08, -2.93, 21.95], [-8.52, -6.88, 23.2], [-6.8, -3.93, 23.07], [-5.16, -4.94, 24.21], [-8.45, -4.88, 24.29], [-6.74, -5.86, 26.2], [-3.53, -0.07, 7.12], [-5.06, -0.96, 9.07], [3.34, -9.86, 8.97], [5.11, -10.8, 10.08], [1.69, -10.81, 10.23], [3.43, -11.77, 11.37], [-6.84, -0.02, 11.32], [3.4, -9.82, 13.42], [-5.1, -0.98, 13.42], [1.7, -10.81, 15.53], [5.1, -10.81, 15.53], [-6.81, -0.0, 16.65], [-3.4, -0.0, 16.65], [3.4, -9.82, 17.78], [-5.1, -0.98, 17.78], [5.1, -10.81, 19.88], [1.7, -10.81, 19.88], [-3.42, -0.02, 21.89], [-8.48, -8.82, 21.94], [-5.12, -0.99, 23.2], [3.41, -9.82, 23.06], [5.06, -10.83, 24.2], [1.76, -10.77, 24.29], [3.51, -11.73, 26.2], [-8.63, -3.02, 7.12], [-10.17, -3.9, 9.07], [-8.57, -1.02, 8.97], [-6.8, -1.96, 10.08], [-10.22, -1.97, 10.23], [-8.49, -2.93, 11.37], [1.66, -2.97, 11.32], [-8.51, -0.98, 13.42], [-10.21, -3.93, 13.42], [-10.21, -1.96, 15.53], [-6.81, -1.96, 15.53], [-11.91, -2.95, 16.65], [-8.51, -2.95, 16.65], [-8.51, -0.98, 17.78], [-10.21, -3.93, 17.78], [-6.81, -1.96, 19.88], [-10.21, -1.96, 19.88], [-8.53, -2.96, 21.89], [0.03, -11.77, 21.94], [-10.22, -3.94, 23.21], [-8.5, -0.98, 23.06], [-6.85, -1.99, 24.19], [-10.15, -1.93, 24.29], [-8.37, -2.87, 26.2], [-10.34, -0.07, 7.12], [-11.87, -0.96, 9.07], [-3.47, -9.86, 8.97], [-1.7, -10.8, 10.08], [-5.12, -10.81, 10.23], [-3.38, -11.77, 11.37], [-0.04, -0.02, 11.32], [-3.4, -9.82, 13.42], [-11.91, -0.98, 13.42], [-5.1, -10.81, 15.53], [-1.7, -10.81, 15.53], [-13.61, -0.0, 16.65], [-10.21, -0.0, 16.65], [-3.4, -9.82, 17.78], [-11.91, -0.98, 17.78], [-1.7, -10.81, 19.88], [-5.1, -10.81, 19.88], [-10.24, -0.01, 21.89], [-1.67, -8.82, 21.94], [-11.92, -0.99, 23.21], [-3.39, -9.82, 23.06], [-1.74, -10.83, 24.19], [-5.04, -10.77, 24.3], [-3.28, -11.72, 26.2], [-11.36, -0.07, 38.96], [-10.82, -2.19, 36.22], [-9.28, -0.72, 33.13], [-10.78, -2.16, 30.33], [-0.89, -10.95, 38.96], [-7.15, -1.29, 36.22], [1.16, -11.59, 33.04], [-7.24, -1.32, 30.35], [-3.51, -8.23, 38.96], [-2.97, -10.35, 36.22], [-1.44, -8.83, 32.99], [-3.0, -10.46, 30.44], [2.77, -10.04, 38.96], [-3.49, -0.38, 36.22], [4.86, -10.64, 33.04], [-3.47, -0.4, 30.47], [0.16, -7.32, 38.96], [0.7, -9.45, 36.22], [2.26, -7.98, 33.08], [0.75, -9.42, 30.36], [-2.46, -4.6, 38.96], [-1.92, -6.73, 36.22], [-0.39, -5.27, 33.12], [-1.94, -6.68, 30.24], [-7.17, -9.14, 38.96], [-6.63, -11.26, 36.22], [-5.1, -9.8, 33.13], [-6.67, -11.22, 30.23], [-9.79, -6.42, 38.96], [4.36, -8.54, 36.22], [-7.73, -7.07, 33.06], [4.35, -8.54, 30.25], [1.2, -3.7, 38.96], [1.75, -5.82, 36.22], [-10.35, -4.31, 33.04], [1.72, -5.88, 30.42], [-1.41, -0.98, 38.96], [-0.87, -3.1, 36.22], [0.66, -1.59, 32.99], [-0.89, -3.18, 30.46], [-6.13, -5.51, 38.96], [-5.58, -7.63, 36.22], [-4.05, -6.11, 33.03], [-5.54, -7.67, 30.49], [-8.74, -2.79, 38.96], [-8.2, -4.91, 36.22], [-6.65, -3.42, 33.06], [-8.17, -4.9, 30.43], [-5.08, -1.88, 38.96], [-4.54, -4.01, 36.22], [-3.0, -2.52, 33.1], [-4.54, -4.0, 30.26]], "relaxed_positions_A": [[1.58, -8.92, 7.12], [0.04, -9.8, 9.07], [1.64, -6.91, 8.97], [3.41, -7.85, 10.08], [-0.01, -7.86, 10.23], [1.72, -8.83, 11.37], [-1.74, -8.86, 11.32], [1.7, -6.88, 13.42], [0.0, -9.82, 13.42], [0.0, -7.86, 15.53], [3.4, -7.86, 15.53], [-1.7, -8.84, 16.65], [1.7, -8.84, 16.65], [1.7, -6.88, 17.78], [0.0, -9.82, 17.78], [3.4, -7.86, 19.88], [0.0, -7.86, 19.88], [1.68, -8.86, 21.95], [-10.18, -5.88, 22.0], [-0.01, -9.83, 23.18], [1.71, -6.87, 23.04], [3.36, -7.88, 24.14], [0.06, -7.82, 24.24], [1.82, -8.77, 26.1], [-0.13, -5.97, 7.12], [-1.66, -6.85, 9.07], [-0.06, -3.96, 8.97], [1.71, -4.91, 10.08], [-1.71, -4.92, 10.23], [0.02, -5.88, 11.37], [-3.44, -5.91, 11.32], [0.0, -3.93, 13.42], [-1.7, -6.88, 13.42], [-1.7, -4.91, 15.53], [1.7, -4.91, 15.53], [-3.4, -5.89, 16.65], [0.0, -5.89, 16.65], [0.0, -3.93, 17.78], [-1.7, -6.88, 17.78], [1.7, -4.91, 19.88], [-1.7, -4.91, 19.88], [-0.02, -5.91, 21.95], [-11.88, -2.93, 22.0], [-1.71, -6.88, 23.18], [0.01, -3.92, 23.05], [1.66, -4.94, 24.14], [-1.64, -4.88, 24.24], [0.12, -5.82, 26.1], [-5.23, -8.92, 7.12], [-6.77, -9.8, 9.07], [-5.17, -6.91, 8.97], [-3.4, -7.85, 10.08], [-6.82, -7.86, 10.23], [-5.08, -8.83, 11.37], [5.07, -8.86, 11.32], [-5.1, -6.88, 13.42], [-6.81, -9.82, 13.42], [-6.81, -7.86, 15.53], [-3.4, -7.86, 15.53], [-8.51, -8.84, 16.65], [-5.1, -8.84, 16.65], [-5.1, -6.88, 17.78], [-6.81, -9.82, 17.78], [-3.4, -7.86, 19.88], [-6.81, -7.86, 19.88], [-5.13, -8.86, 21.95], [-3.37, -5.88, 22.0], [-6.82, -9.83, 23.18], [-5.1, -6.87, 23.05], [-3.45, -7.88, 24.14], [-6.75, -7.83, 24.24], [-4.97, -8.77, 26.1], [-1.83, -3.02, 7.12], [-3.36, -3.9, 9.07], [-1.77, -1.02, 8.97], [0.0, -1.96, 10.08], [-3.42, -1.97, 10.23], [-1.68, -2.93, 11.37], [-5.14, -2.97, 11.32], [-1.7, -0.98, 13.42], [-3.4, -3.93, 13.42], [-3.4, -1.96, 15.53], [0.0, -1.96, 15.53], [-5.1, -2.95, 16.65], [-1.7, -2.95, 16.65], [-1.7, -0.98, 17.78], [-3.4, -3.93, 17.78], [0.0, -1.96, 19.88], [-3.4, -1.96, 19.88], [-1.73, -2.96, 21.95], [-6.78, -11.77, 22.0], [-3.42, -3.94, 23.18], [-1.69, -0.98, 23.05], [-0.05, -1.99, 24.15], [-3.34, -1.93, 24.24], [-1.6, -2.89, 26.1], [-6.93, -5.97, 7.12], [-8.47, -6.85, 9.07], [-6.87, -3.96, 8.97], [-5.1, -4.91, 10.08], [-8.52, -4.92, 10.23], [-6.78, -5.88, 11.37], [3.37, -5.91, 11.32], [-6.81, -3.93, 13.42], [-8.51, -6.88, 13.42], [-8.51, -4.91, 15.53], [-5.1, -4.91, 15.53], [-10.21, -5.89, 16.65], [-6.81, -5.89, 16.65], [-6.81, -3.93, 17.78], [-8.51, -6.88, 17.78], [-5.1, -4.91, 19.88], [-8.51, -4.91, 19.88], [-6.83, -5.91, 21.95], [-5.07, -2.93, 22.0], [-8.52, -6.88, 23.18], [-6.8, -3.92, 23.05], [-5.15, -4.94, 24.15], [-8.45, -4.88, 24.24], [-6.71, -5.84, 26.1], [-3.53, -0.07, 7.12], [-5.06, -0.96, 9.07], [3.34, -9.86, 8.97], [5.11, -10.8, 10.08], [1.69, -10.81, 10.23], [3.43, -11.77, 11.37], [-6.84, -0.02, 11.32], [3.4, -9.82, 13.42], [-5.1, -0.98, 13.42], [1.7, -10.81, 15.53], [5.1, -10.81, 15.53], [-6.81, 0.0, 16.65], [-3.4, 0.0, 16.65], [3.4, -9.82, 17.78], [-5.1, -0.98, 17.78], [5.1, -10.81, 19.88], [1.7, -10.81, 19.88], [-3.43, -0.01, 21.95], [-8.48, -8.82, 22.0], [-5.12, -0.99, 23.18], [3.41, -9.82, 23.04], [5.06, -10.83, 24.15], [1.76, -10.77, 24.24], [3.51, -11.72, 26.1], [-8.63, -3.02, 7.12], [-10.17, -3.9, 9.07], [-8.57, -1.02, 8.97], [-6.8, -1.96, 10.08], [-10.22, -1.97, 10.23], [-8.49, -2.93, 11.37], [1.66, -2.97, 11.32], [-8.51, -0.98, 13.42], [-10.21, -3.93, 13.42], [-10.21, -1.96, 15.53], [-6.81, -1.96, 15.53], [-11.91, -2.95, 16.65], [-8.51, -2.95, 16.65], [-8.51, -0.98, 17.78], [-10.21, -3.93, 17.78], [-6.81, -1.96, 19.88], [-10.21, -1.96, 19.88], [-8.53, -2.96, 21.95], [0.03, -11.77, 22.0], [-10.22, -3.94, 23.18], [-8.5, -0.98, 23.04], [-6.85, -1.99, 24.14], [-10.15, -1.93, 24.24], [-8.39, -2.88, 26.1], [-10.34, -0.07, 7.12], [-11.87, -0.96, 9.07], [-3.47, -9.86, 8.97], [-1.7, -10.8, 10.08], [-5.12, -10.81, 10.23], [-3.38, -11.77, 11.37], [-0.04, -0.02, 11.32], [-3.4, -9.82, 13.42], [-11.91, -0.98, 13.42], [-5.1, -10.81, 15.53], [-1.7, -10.81, 15.53], [-13.61, 0.0, 16.65], [-10.21, 0.0, 16.65], [-3.4, -9.82, 17.78], [-11.91, -0.98, 17.78], [-1.7, -10.81, 19.88], [-5.1, -10.81, 19.88], [-10.24, -0.01, 21.95], [-1.67, -8.82, 22.0], [-11.92, -0.99, 23.18], [-3.39, -9.82, 23.04], [-1.75, -10.83, 24.14], [-5.04, -10.77, 24.24], [-3.29, -11.73, 26.1], [-11.38, -0.12, 38.87], [-10.84, -2.24, 36.12], [-9.27, -0.72, 33.13], [-10.83, -2.2, 30.27], [-0.91, -11.0, 38.87], [-7.17, -1.33, 36.12], [1.19, -11.58, 33.1], [-7.2, -1.31, 30.3], [-3.53, -8.28, 38.87], [-2.99, -10.4, 36.12], [-1.42, -8.86, 33.08], [-3.02, -10.39, 30.35], [2.75, -10.09, 38.87], [-3.51, -0.43, 36.12], [4.88, -10.68, 33.11], [-3.51, -0.41, 30.35], [0.14, -7.37, 38.87], [0.68, -9.49, 36.12], [2.26, -7.97, 33.12], [0.69, -9.46, 30.3], [-2.48, -4.65, 38.87], [-1.94, -6.77, 36.12], [-0.37, -5.26, 33.14], [-1.94, -6.73, 30.24], [-7.19, -9.18, 38.87], [-6.65, -11.31, 36.12], [-5.09, -9.79, 33.14], [-6.66, -11.26, 30.22], [-9.81, -6.46, 38.87], [4.34, -8.59, 36.12], [-7.71, -7.06, 33.11], [4.33, -8.57, 30.28], [1.18, -3.74, 38.87], [1.73, -5.87, 36.12], [-10.32, -4.32, 33.1], [1.7, -5.85, 30.33], [-1.44, -1.02, 38.87], [-0.89, -3.15, 36.12], [0.68, -1.6, 33.08], [-0.92, -3.14, 30.36], [-6.15, -5.56, 38.87], [-5.6, -7.68, 36.12], [-4.02, -6.14, 33.09], [-5.61, -7.66, 30.37], [-8.77, -2.84, 38.87], [-8.22, -4.96, 36.12], [-6.64, -3.43, 33.11], [-8.22, -4.93, 30.34], [-5.1, -1.93, 38.87], [-4.56, -4.05, 36.12], [-3.0, -2.53, 33.13], [-4.57, -4.01, 30.24]], "largest_force_eV_per_A": 0.064}, "notes_on_the_results": {"warnings": ["Alone, the slab of RbTmO₂ has states deep in its gap, as a face that isn't fully reconstructed does. Its bare levels, the dipole and the work may therefore be far from a real surface's, and so may the line-up where the crystals hardly bond."]}, "run_times": ["structure search with the learned potential PET-MAD and D3 (244 atoms): 229 s on 16 vCPUs (AMD EPYC).", "r²SCAN+rVV10 potentials and edges of a bulk crystal in our DFT code (4 atoms): 5 s on 16 vCPUs (AMD EPYC).", "HSE06 band edges of a bulk crystal in our DFT code (4 atoms): 40 s on 16 vCPUs (AMD EPYC).", "r²SCAN+rVV10 relaxation of a slab in our DFT code, 2 runs (244 atoms): 3,502 to 3,877 s each on 16 vCPUs (Intel Xeon).", "r²SCAN+rVV10 single point of a slab in our DFT code (244 atoms): 785 s on 16 vCPUs (Intel Xeon).", "r²SCAN+rVV10 relaxation of a slab in our DFT code, 2 runs (192 atoms): 2,182 to 4,553 s each on 16 vCPUs (Intel Xeon).", "r²SCAN+rVV10 single point of a slab in our DFT code, 2 runs (52 to 192 atoms): 201 to 1,032 s each on 16 vCPUs (Intel Xeon).", "r²SCAN+rVV10 relaxation of a slab in our DFT code (52 atoms): 312 s on 16 vCPUs (AMD EPYC)."]}